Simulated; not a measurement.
{"formula": "Sr6Ag16N", "space_group": "Im-3m", "property": "plasma frequency and Fermi velocity", "method": {"name": "r²SCAN", "program": "The DFT code and BoltzTraP2 26.3.1", "known_error": "In our tests on 28 metals, its plasma frequencies missed the measured ones by 13% in the median and were mostly too high, most of all in the magnets Fe and FeSn, at 1.7 and 2.6 times the measured."}, "notes": ["BoltzTraP2 interpolated the bands from 752 irreducible k-points. The sums over the Fermi surface are at 300 K, without spin–orbit coupling. The plasma frequency is Drude's, unscreened. All electrons are taken to have one mean free path λ, which isn't calculated. Correlations that make electrons heavier are left out."], "values": {"plasma_frequency_eV": 3.33, "rms_fermi_velocity_1e5_m_per_s": 5.51, "resistivity_times_mean_free_path_1e-16_ohm_m2": 26.1}, "structure": {"cell": {"a": 10.045}, "sites": [["Sr", "12e", 0.263, 0, 0], ["Ag", "8c", 0.25, 0.25, 0.25], ["Ag", "24h", 0, 0.339, 0.339], ["N", "2a", 0, 0, 0]], "relaxed_in": "r²SCAN", "starting_structure": "a guess, made by putting other elements into another crystal's structure, and relaxing or resizing it with learned potentials"}, "ground_state": {"method": "r²SCAN", "program": "dft", "energy_above_hull_meV_per_atom": 0, "magnetic_order": "none"}, "notes_on_the_results": {"notes": ["On their own k-mesh, these sums have 0.31 states per eV and atom at the Fermi level."]}, "run_times": {"this_property": ["r²SCAN single point with band energies, 12 runs (23 atoms, 5×5×5 k-mesh): from 24 s (bands at 16 k-points) to 4.7 min (bands at 320 k-points) on 16 vCPUs (Intel Xeon), summing to 20 min.", "BoltzTraP2, band interpolation and Boltzmann transport, 6 runs (23 atoms, 7 bands): from 5 s (16 irreducible k-points) to 15 s (752 irreducible k-points) on 4 vCPUs (Intel Xeon), summing to 45 s.", "Together these used 5.4 vCPU-hours."]}}